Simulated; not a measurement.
{"formula": "Bi3IrO7", "space_group": "P-1", "property": "magnetic ground state among collinear orders", "method": {"name": "r²SCAN", "program": "The DFT code, and the DFT code for spin–orbit coupling, in r²SCAN's locally collinear form", "known_error": "On oxides and halides that come out as metals without a U in our tests, it told rightly whether a magnet has a net moment or is an antiferromagnet in 25 of 44, and gave moments to 32 of 38 that have no magnetic order. Its competing phases and elements may have used one too. Put on one zero, their energies agreed within 0.13 meV per atom in nine of ten, but about one magnetic run in fifty ended in another state."}, "notes": ["The moments are spins alone, and a site's is that within a sphere whose radius is about 0.4 of its atom's shortest bond. That holds only a third to three quarters of a 4d or 5d ion's spin.", "A label such as Ir1 counts that element's sites, in the structure's order.", "The values with spin–orbit coupling rest on a further run, with no atom moved and the spins started along c. All the others leave it out.", "The ground state's two gaps alone don't show whether spin–orbit coupling has inverted the bands.", "Without a U, r²SCAN can turn an insulating oxide or halide with moments into a metal.", "The magnetic orders were compared without spin–orbit coupling, which is strong on Ir, and can change which is lowest.", "r²SCAN can give a metal moments that are too large, or that the real one lacks, and can choose the wrong order."], "caution": "Some of these results are doubtful; see the notes after them.", "structure": {"cell": {"a": 6.477, "b": 7.038, "c": 7.475, "alpha": 74.51, "beta": 89.76, "gamma": 76.76}, "sites": [["Bi", "2i", 0.2409, 0.5589, 0.3595], ["Bi", "2i", 0.2655, 0.5009, 0.873], ["Bi", "2i", 0.4729, 0.0064, 0.2543], ["Ir", "1a", 0, 0, 0], ["Ir", "1b", 0, 0, 0.5], ["O", "2i", 0.0941, 0.923, 0.2691], ["O", "2i", 0.116, 0.7062, 0.6064], ["O", "2i", 0.1256, 0.7059, 0.0434], ["O", "2i", 0.2748, 0.0586, 0.9531], ["O", "2i", 0.2777, 0.0552, 0.5161], ["O", "2i", 0.4691, 0.3621, 0.175], ["O", "2i", 0.4762, 0.3376, 0.652]], "relaxed_in": "r²SCAN", "starting_structure": "a guess, made by putting other elements into another crystal's structure, and relaxing or resizing it with learned potentials"}, "values": {"magnetic_order": "antiferromagnetic", "kind_of_order_is_decided_in_this_method": true, "net_moment_μB_per_formula_unit": 0.0, "site_moments_μB": {"Ir1": [0.58, -0.58], "Ir2": [0.6, -0.6], "O2": [0.07, -0.07], "O3": [0.06, -0.06], "O4": [0.15, -0.15], "O5": [0.13, -0.13]}, "with_spin_orbit": {"sizes_of_spin_moments_μB": {"Ir": 0.5, "O": {"from": 0.0, "to": 0.13}}}, "without_it_on_the_same_k_points": {"sizes_of_spin_moments_μB": {"Ir": 0.6, "O": {"from": 0.0, "to": 0.16}}}, "list_of_orders": [{"order": "the ground state's order (spins opposed in all of the Ir1–Ir2 pairs at 3.74 Å, all of the Ir1–Ir1 pairs at 6.46 Å, all of the Ir1–Ir2 pairs at 7.02 Å and none of the Ir1–Ir1 pairs at 7.03 Å)", "energy_meV_per_magnetic_atom": -17.4}, {"order": "spins opposed in all of the Ir1–Ir2 pairs at 3.74 Å, all of the Ir1–Ir1 pairs at 6.46 Å, none of the Ir1–Ir2 pairs at 7.02 Å and all of the Ir1–Ir1 pairs at 7.03 Å", "energy_meV_per_magnetic_atom": -16.6}, {"order": "spins opposed in all of the Ir1–Ir2 pairs at 3.74 Å, none of the Ir1–Ir1 pairs at 6.46 Å, all of the Ir1–Ir2 pairs at 7.02 Å and none of the Ir1–Ir1 pairs at 7.03 Å", "energy_meV_per_magnetic_atom": -15.7}, {"order": "parallel spins (0.4 μB on Ir)", "energy_meV_per_magnetic_atom": 0}]}, "ground_state": {"method": "r²SCAN", "program": "The DFT code, and the DFT code for spin–orbit coupling, in r²SCAN's locally collinear form", "energy_above_hull_meV_per_atom": 0}, "notes_on_the_results": {"notes": ["By their coarse meshes of k-points, the list's energies can be several meV off.", "Spins are opposed in all of the Ir1–Ir2 pairs at 3.74 Å. The spins form alternating (1 0 −2) layers, 3.2 Å apart.", "This is the lowest state found from 13 collinear starts. The list's distances and energies, per Ir, are from rougher runs with fewer k-points, on the structure relaxed from parallel spins. With the two compared states relaxed and with the full k-points, this state lies 18.3 meV per Ir below parallel spins. The list leaves out further states, from −7.7 up.", "The run with the coupling has a gap of 0.07 eV, and the ground state has none without it, where one under 0.05 eV counts as none. With the coupling, single spins ended up to 17° from their starting order and axis, so its changes include that.", "With spin–orbit coupling, Ir's spin density can point many ways within each atom, and r²SCAN has no unique form for that. The run with it takes the locally collinear form, which follows the spin's direction at each point. The gap and Ir's spin can depend strongly on that choice, and on the code. The projected form, which is the DFT code's default and takes only the spin along one axis, tends to give narrower gaps, and the multicollinear form wider ones. None is known to be the most accurate.", "The integral of the spin density's size, whatever its direction, is 1.26 μB per formula unit with the coupling and 1.43 without it."]}}